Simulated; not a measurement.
{"material": "C2/m TaSb₂(20-1) on Pnma GdAlO₃(001)", "family": "metals on semiconductors and insulators", "design": {"substrate": "GdAlO3", "film": "TaSb2", "fit": 1}, "method": "One abrupt interface between two stoichiometric slabs in vacuum, at 0 K, with the film strained to the substrate. Indices are on the axes of each space group's standard setting. Each crystal was relaxed beforehand in r²SCAN+rVV10 in VASP. The learned potential PET-MAD ranked its faces and endings, and with D3 chose the arrangement, and but for magnetic metals and some other magnets set the film's thinning and inner displacements and each slab's far face, which DFT holds as they are. r²SCAN+rVV10 in our DFT code (PAW, 480 eV, dipole correction) relaxed up to 6 Å on each side of the interface, and the same atoms of each slab alone, for up to three pairs of endings. The values are those of the pair with the highest work of separation less the cost of its two cuts, which is the potential's less what the bare slabs gain in DFT. Band edges are those of the unstrained bulk crystals in HSE06, plus any spin–orbit shift from r²SCAN in VASP, lined up by the atoms' potentials in each slab's middle, and followed to the interface along any field there.", "check_against_measurements": {"summary": "The barriers were compared with published measurements on 249 pairs, whatever face was measured and with a pair's two barriers related by its measured gap, and were 0.45 eV off for electrons and 0.53 for holes (root mean square), with the largest misses on wide gaps. Their differences between two substrates under one metal beat predicting none, though for electrons only narrowly without the gaps of over 5 eV, but those between two metals on one substrate didn't: they were 0.44 eV off against 0.38, though 70% of those measured at 0.2 eV or more had the right sign. The works were compared with those of 62 pairs, mostly from liquid drops on ceramics or glass and then raised by 28% (the median by which the solid metals' calculated surface energies exceed their liquids' measured surface tensions), and were 0.76 J/m² too high on average, most of all on nitrides, SiC and diamond, and their differences were worse than predicting none (1.04 against 0.54 J/m²). The dipole is unchecked. Where two metals' barriers were calculated to differ by 0.65 eV or more, the measured difference was typically a third of that, so a ranking of metals is the calculation's, and may not hold in real contacts. The 25 electron barriers that were calculated at 0.6 eV or less, with 1.5 eV or more for holes, were 0.5 eV too low on average. About a fifth of the library was added after this comparison: most of its magnets, ordered alloys and semimetals, every crystal of over 24 atoms, and those with Pr, Nd or a noble gas. Eleven electron barriers with those metals, seven of them Cr's, were then 0.77 eV off, or 0.43 without Cr on BN, which was 2.2 eV too low. Three more were stopped unfinished.", "properties": {"electron barrier": {"bar": "missed, with an error in a change of substrate of 0.63 eV, against a bar of 0.40 and 1.31 for predicting no change", "least_change_taken_as_resolved": "0.65 eV"}, "hole barrier": {"bar": "missed, with an error in a change of substrate of 0.80 eV, against a bar of 0.40 and 1.71 for predicting no change", "least_change_taken_as_resolved": "0.8 eV"}}, "failed": {"a barrier's change between two metals on one substrate": "an error of 0.44 eV, against a bar of 0.40 and 0.38 for predicting no change", "work of separation": "an error in a change of 1.04 J/m², against a bar of 0.45 and 0.54 for predicting no change"}}, "known_limit": "Against measurements of liquid metals on crystals with a gap, this method's works of separation did worse than predicting no change. They are those of ideal, clean faces, and can be many times the measured ones, above all on diamond, SiC and nitrides. Where our DFT code holds a lanthanide's 4f shell in the core, it uses pslibrary's PAW files with an added f projector. That projector was set by agreement with VASP, so a repeat in VASP isn't wholly independent.", "warnings": ["The 4f electrons of Gd are held in the core, as for a trivalent atom, by pslibrary's PAW files with an added f projector that was set by agreement with VASP.", "Nothing tests how far the two crystals would react in time, or whether this interface could be grown. Other faces, endings or oxygen contents can give very different values."], "caution": "Some of these results are doubtful; see the notes after them.", "substrate": {"formula": "GdAlO3", "space_group": "Pnma", "lattice_lengths_A": [5.278, 7.403, 5.214], "face": "(001)", "cells_in_the_ending": 1, "outer_planes_before_relaxing": "O₂, O at 0.7 Å, Gd₂Al₂ at 1.1 Å, O at 1.5 Å", "on_the_relaxed_bare_face": "each element's outermost atom lies at a depth of 0.0 Å for O, 0.8 Å for Gd and 1.0 Å for Al", "hse06_gap_eV": 6.84, "r2scan_rvv10_gap_without_spin_orbit_coupling_eV": 5.81, "spin_orbit_coupling_included": true, "bare_ionisation_energy_eV": 7.66, "bare_electron_affinity_eV": 0.83}, "film": {"formula": "TaSb2", "space_group": "C2/m", "lattice_lengths_A": [10.245, 3.672, 8.328], "face": "(20-1)", "cells_in_the_ending": 1, "outer_planes_before_relaxing": "Sb, Sb at 0.3 Å, Ta at 1.0 Å, Ta at 2.1 Å", "on_the_relaxed_bare_face": "each element's outermost atom lies at a depth of 0.0 Å for Sb and 1.1 Å for Ta", "note": "The lattice lengths are the unstrained crystal's, and the bare levels the strained film's.", "bare_work_function_eV": 4.91}, "fit": "3 cells of TaSb₂(20-1) on 2 of GdAlO₃(001), with [1-32] along [110], in 78.1 Å² and 194 atoms; the film is strained by +2.3% and −4.2% in the plane and +0.9% along its normal", "values": {"electron_barrier_eV": 3.35, "hole_barrier_eV": 3.49, "work_of_separation_J_per_m2": 0.6, "shortest_distance_across_A": 2.09, "interface_dipole_eV": 0.73}, "standard_errors": {}, "definitions": {"electron_barrier_eV": "The substrate's conduction edge less the Fermi level.", "hole_barrier_eV": "The Fermi level less the substrate's valence edge.", "work_of_separation_J_per_m2": "The energy to part the interface into two relaxed slabs, with the film still strained.", "shortest_distance_across_A": "The shortest distance between an atom of the substrate and one of the film.", "interface_dipole_eV": "How far joining raises the film's levels against the substrate's, from where a common vacuum level puts them."}, "search": ["the learned potential PET-MAD, with D3's dispersion, relaxed 30 placings of 2 pairs of endings, and has a work of separation of 0.73 J/m² for this one", "GdAlO₃ ends, before relaxing and in one cell of its face, in O₂, O at 0.7 Å, Gd₂Al₂ at 1.1 Å, O at 1.5 Å", "TaSb₂ ends, before relaxing and in one cell of its face, in Sb, Sb at 0.3 Å, Ta at 1.0 Å, Ta at 2.1 Å", "the potential has no spin, and was given Y in place of Gd"], "other_endings": ["in the same DFT with GdAlO₃ ending in O, O at 0.4 Å, O at 1.1 Å, Gd₂Al₂ at 1.5 Å (the cut goes through a plane of O₂, and leaves it partly filled, with O), which ranks 0.05 J/m² behind: electron barrier 2.72 eV, hole barrier 4.12 eV, dipole +0.92 eV and work of separation 0.70 J/m², with a bare ionisation energy of 8.11 eV for GdAlO₃ and Ta–O nearest across (its joined cell's furthest atom, of O, moved 2.34 Å; less sure, for a rearranged joined cell)"], "bonding": "shortest distance across 2.09 Å (Sb–O, the film's atom first); contacts within 1.17 times their covalent radii and 0.7 Å of both atoms' shortest: Sb–O 2.6 per nm² at 2.09–2.14 Å, Sb–Gd 5.1 per nm² at 3.35–3.54 Å, Ta–Gd 2.6 per nm² at 3.76–4.12 Å", "structure": {"cell_A": [[5.278, 7.403, 0.0], [-5.278, 7.403, 0.0], [0.0, 0.0, 46.08]], "symbols": "O O O Gd Al Al Gd O O O O O O Gd Al Al Gd O O O O O O Gd Al Al Gd O O O O O O Gd Al Al Gd O O O O O O Gd Al Al Gd O O O O O O Gd Al Al Gd O O O O O O Gd Al Al Gd O O O O O O Gd Al Al Gd O O O O O O Gd Al Al Gd O O O O O O Gd Al Al Gd O O O O O O Gd Al Al Gd O O O O O O Gd Al Al Gd O O O O O O Gd Al Al Gd O O O O O O Gd Al Al Gd O O O Sb Sb Ta Ta Sb Sb Sb Sb Ta Ta Sb Sb Sb Sb Ta Ta Sb Sb Sb Sb Ta Ta Sb Sb Sb Sb Ta Ta Sb Sb Sb Sb Ta Ta Sb Sb Sb Sb Ta Ta Sb Sb Sb Sb Ta Ta Sb Sb Sb Sb Ta Ta Sb Sb", "substrate_atoms": 140, "positions_from_the_learned_potential_A": [[1.69, 3.58, 6.69], [-3.58, 7.53, 6.69], [-0.0, 5.55, 7.23], [-2.56, 9.26, 7.53], [-5.14, 7.35, 7.66], [0.14, 3.75, 7.66], [2.41, 5.55, 7.49], [-0.22, 9.25, 7.74], [-1.52, 11.38, 8.62], [3.76, 7.12, 8.62], [1.06, 3.98, 9.21], [1.07, 7.12, 9.21], [-2.79, 9.25, 9.74], [-0.28, 12.95, 10.1], [-2.64, 7.4, 10.17], [-2.64, 11.1, 10.17], [0.23, 1.85, 10.24], [2.77, 5.55, 10.59], [-1.12, 10.77, 11.26], [-1.12, 7.73, 11.26], [1.55, 3.38, 11.7], [-3.73, 7.72, 11.7], [0.08, 5.55, 12.37], [-2.42, 9.25, 12.71], [0.0, 0.0, 12.76], [0.0, 3.7, 12.76], [2.42, 5.55, 12.81], [-0.08, 9.25, 13.16], [-1.51, 11.4, 13.88], [3.77, 7.1, 13.88], [1.13, 4.0, 14.25], [1.13, 7.1, 14.25], [-2.72, 9.25, 14.97], [-0.22, 12.95, 15.32], [-2.64, 7.4, 15.37], [-2.64, 11.1, 15.37], [0.22, 1.85, 15.42], [2.72, 5.55, 15.77], [-1.13, 10.8, 16.49], [-1.13, 7.7, 16.49], [1.51, 3.4, 16.86], [-3.77, 7.7, 16.86], [0.08, 5.55, 17.58], [-2.42, 9.25, 17.93], [0.0, 0.0, 17.98], [0.0, 3.7, 17.98], [2.42, 5.55, 18.03], [-0.08, 9.25, 18.37], [-1.57, 11.43, 19.0], [3.74, 7.1, 19.07], [1.12, 3.99, 19.51], [1.12, 7.07, 19.48], [-2.71, 9.25, 20.15], [-0.25, 12.96, 20.47], [-2.6, 7.41, 20.58], [-2.6, 11.09, 20.58], [0.33, 1.86, 20.62], [2.76, 5.57, 21.0], [-0.95, 10.94, 21.39], [-0.96, 7.55, 21.4], [1.58, 3.36, 22.14], [-3.69, 7.73, 22.17], [0.22, 5.51, 22.82], [-2.54, 9.24, 23.62], [5.23, 7.45, 23.07], [-0.02, 3.67, 23.08], [2.47, 5.55, 23.2], [-0.22, 9.24, 23.29], [-1.66, 11.29, 23.87], [3.7, 7.22, 24.14], [1.69, 10.98, 6.69], [1.69, 7.53, 6.69], [-0.0, 12.96, 7.23], [2.72, 9.26, 7.53], [0.14, 7.35, 7.66], [0.14, 11.15, 7.66], [-2.87, 5.55, 7.49], [-0.22, 1.85, 7.74], [-1.52, 3.98, 8.62], [-1.52, 7.12, 8.62], [1.06, 11.38, 9.21], [-4.21, 7.12, 9.21], [2.49, 9.25, 9.74], [-0.28, 5.55, 10.1], [2.64, 7.4, 10.17], [2.64, 11.1, 10.17], [0.23, 9.25, 10.24], [-2.51, 5.55, 10.59], [-1.12, 3.37, 11.26], [4.16, 7.73, 11.26], [1.55, 10.78, 11.7], [1.55, 7.72, 11.7], [0.08, 12.95, 12.37], [2.85, 9.25, 12.71], [0.0, 7.4, 12.76], [-0.0, 11.1, 12.76], [-2.85, 5.55, 12.81], [-0.08, 1.85, 13.16], [-1.51, 4.0, 13.88], [-1.51, 7.1, 13.88], [1.13, 11.4, 14.25], [-4.15, 7.1, 14.25], [2.56, 9.25, 14.97], [-0.22, 5.55, 15.32], [2.64, 7.4, 15.37], [2.64, 11.1, 15.37], [0.22, 9.25, 15.42], [-2.56, 5.55, 15.77], [-1.13, 3.4, 16.49], [4.15, 7.7, 16.49], [1.51, 10.8, 16.86], [1.51, 7.7, 16.86], [0.08, 12.95, 17.58], [2.85, 9.25, 17.93], [0.0, 7.4, 17.98], [-0.0, 11.1, 17.98], [-2.85, 5.55, 18.03], [-0.08, 1.85, 18.37], [-1.54, 4.01, 19.07], [-1.57, 7.07, 19.0], [1.12, 11.44, 19.48], [-4.17, 7.12, 19.51], [2.48, 9.26, 20.18], [-0.25, 5.54, 20.47], [2.63, 7.41, 20.58], [2.63, 11.1, 20.59], [0.24, 9.25, 20.63], [-2.53, 5.54, 21.0], [-1.1, 3.37, 21.62], [4.19, 7.75, 21.6], [1.58, 10.83, 22.22], [1.58, 7.69, 22.21], [0.18, 13.01, 22.82], [2.92, 9.25, 23.19], [-0.14, 7.43, 22.99], [-0.13, 11.06, 23.0], [-2.85, 5.57, 23.2], [-0.03, 1.86, 23.55], [-1.56, 3.94, 24.17], [-1.63, 7.17, 23.94], [1.9, 4.22, 39.39], [1.91, 8.33, 39.14], [3.66, 6.2, 38.23], [1.91, 10.67, 37.19], [3.67, 8.54, 36.63], [1.91, 5.36, 36.19], [-1.61, 10.83, 34.25], [3.67, 7.69, 33.93], [1.91, 5.55, 33.29], [-1.61, 2.57, 32.12], [1.91, 7.83, 31.48], [-1.61, 12.09, 31.16], [-1.61, 2.75, 29.26], [1.88, 6.94, 28.79], [-1.6, 12.21, 28.11], [1.9, 9.26, 27.22], [3.69, 7.22, 26.3], [1.83, 3.9, 26.03], [0.14, 11.63, 39.39], [0.15, 0.93, 39.14], [-3.37, 6.2, 38.23], [0.15, 3.27, 37.19], [-3.37, 8.54, 36.63], [0.15, 12.76, 36.19], [1.91, 10.83, 34.25], [-3.37, 7.69, 33.93], [0.15, 12.96, 33.29], [-3.37, 9.97, 32.12], [0.15, 0.43, 31.48], [1.91, 12.09, 31.16], [1.91, 2.76, 29.25], [0.16, 14.35, 28.81], [-3.37, 4.87, 28.2], [0.16, 1.88, 27.24], [-3.44, 7.22, 26.22], [0.22, 11.23, 26.01], [-1.62, 4.22, 39.39], [-1.61, 8.33, 39.14], [0.15, 6.2, 38.23], [-1.61, 10.67, 37.19], [0.15, 8.54, 36.63], [-1.61, 5.36, 36.19], [0.15, 3.43, 34.25], [0.15, 7.69, 33.93], [-1.61, 5.55, 33.29], [0.15, 9.97, 32.12], [-1.61, 7.83, 31.48], [0.15, 4.69, 31.16], [0.16, 10.18, 29.23], [-1.61, 6.98, 28.8], [0.14, 4.85, 28.22], [-1.62, 9.31, 27.23], [0.17, 7.23, 26.25], [-1.61, 3.78, 26.24]], "relaxed_positions_A": [[1.69, 3.58, 6.69], [-3.58, 7.53, 6.69], [-0.0, 5.55, 7.23], [-2.56, 9.26, 7.53], [-5.14, 7.35, 7.66], [0.14, 3.75, 7.66], [2.41, 5.55, 7.49], [-0.22, 9.25, 7.74], [-1.52, 11.38, 8.62], [3.76, 7.12, 8.62], [1.06, 3.98, 9.21], [1.07, 7.12, 9.21], [-2.79, 9.25, 9.74], [-0.28, 12.95, 10.1], [-2.64, 7.4, 10.17], [-2.64, 11.1, 10.17], [0.23, 1.85, 10.24], [2.77, 5.55, 10.59], [-1.12, 10.77, 11.26], [-1.12, 7.73, 11.26], [1.55, 3.38, 11.7], [-3.73, 7.72, 11.7], [0.08, 5.55, 12.37], [-2.42, 9.25, 12.71], [0.0, 0.0, 12.76], [0.0, 3.7, 12.76], [2.42, 5.55, 12.81], [-0.08, 9.25, 13.16], [-1.51, 11.4, 13.88], [3.77, 7.1, 13.88], [1.13, 4.0, 14.25], [1.13, 7.1, 14.25], [-2.72, 9.25, 14.97], [-0.22, 12.95, 15.32], [-2.64, 7.4, 15.37], [-2.64, 11.1, 15.37], [0.22, 1.85, 15.42], [2.72, 5.55, 15.77], [-1.13, 10.8, 16.49], [-1.13, 7.7, 16.49], [1.51, 3.4, 16.86], [-3.77, 7.7, 16.86], [0.08, 5.55, 17.58], [-2.42, 9.25, 17.93], [0.0, 0.0, 17.98], [0.0, 3.7, 17.98], [2.42, 5.55, 18.03], [-0.08, 9.25, 18.37], [-1.54, 11.41, 19.03], [3.77, 7.12, 19.1], [1.14, 3.96, 19.49], [1.13, 7.1, 19.48], [-2.69, 9.25, 20.2], [-0.22, 12.97, 20.51], [-2.61, 7.41, 20.59], [-2.61, 11.09, 20.59], [0.28, 1.86, 20.64], [2.71, 5.56, 20.97], [-1.0, 10.97, 21.48], [-1.0, 7.54, 21.45], [1.55, 3.38, 22.16], [-3.73, 7.71, 22.18], [0.22, 5.52, 22.9], [-2.55, 9.24, 23.65], [5.2, 7.46, 23.13], [-0.04, 3.68, 23.13], [2.52, 5.53, 23.21], [-0.16, 9.23, 23.32], [-1.64, 11.26, 23.99], [3.7, 7.22, 24.26], [1.69, 10.98, 6.69], [1.69, 7.53, 6.69], [-0.0, 12.96, 7.23], [2.72, 9.26, 7.53], [0.14, 7.35, 7.66], [0.14, 11.15, 7.66], [-2.87, 5.55, 7.49], [-0.22, 1.85, 7.74], [-1.52, 3.98, 8.62], [-1.52, 7.12, 8.62], [1.06, 11.38, 9.21], [-4.21, 7.12, 9.21], [2.49, 9.25, 9.74], [-0.28, 5.55, 10.1], [2.64, 7.4, 10.17], [2.64, 11.1, 10.17], [0.23, 9.25, 10.24], [-2.51, 5.55, 10.59], [-1.12, 3.37, 11.26], [4.16, 7.73, 11.26], [1.55, 10.78, 11.7], [1.55, 7.72, 11.7], [0.08, 12.95, 12.37], [2.85, 9.25, 12.71], [0.0, 7.4, 12.76], [0.0, 11.1, 12.76], [-2.85, 5.55, 12.81], [-0.08, 1.85, 13.16], [-1.51, 4.0, 13.88], [-1.51, 7.1, 13.88], [1.13, 11.4, 14.25], [-4.15, 7.1, 14.25], [2.56, 9.25, 14.97], [-0.22, 5.55, 15.32], [2.64, 7.4, 15.37], [2.64, 11.1, 15.37], [0.22, 9.25, 15.42], [-2.56, 5.55, 15.77], [-1.13, 3.4, 16.49], [4.15, 7.7, 16.49], [1.51, 10.8, 16.86], [1.51, 7.7, 16.86], [0.08, 12.95, 17.58], [2.85, 9.25, 17.93], [0.0, 7.4, 17.98], [0.0, 11.1, 17.98], [-2.85, 5.55, 18.03], [-0.08, 1.85, 18.37], [-1.51, 4.0, 19.1], [-1.54, 7.09, 19.03], [1.13, 11.41, 19.48], [-4.15, 7.14, 19.49], [2.52, 9.26, 20.23], [-0.22, 5.54, 20.51], [2.63, 7.41, 20.6], [2.63, 11.1, 20.6], [0.21, 9.26, 20.65], [-2.57, 5.54, 20.98], [-1.13, 3.41, 21.7], [4.14, 7.72, 21.68], [1.55, 10.85, 22.21], [1.56, 7.68, 22.2], [0.14, 13.01, 22.9], [2.86, 9.26, 23.26], [-0.14, 7.43, 23.02], [-0.13, 11.06, 23.07], [-2.84, 5.57, 23.22], [-0.03, 1.86, 23.6], [-1.55, 3.95, 24.26], [-1.61, 7.18, 23.98], [1.91, 4.17, 39.52], [1.92, 8.28, 39.27], [3.68, 6.15, 38.35], [1.92, 10.62, 37.31], [3.68, 8.49, 36.76], [1.92, 5.3, 36.31], [-1.6, 10.78, 34.38], [3.68, 7.63, 34.06], [1.92, 5.5, 33.42], [-1.6, 2.51, 32.25], [1.92, 7.77, 31.6], [-1.6, 12.04, 31.29], [-1.6, 2.71, 29.32], [1.88, 6.9, 28.91], [-1.6, 12.2, 28.2], [1.89, 9.21, 27.26], [3.68, 7.18, 26.4], [1.85, 3.87, 26.16], [0.16, 11.57, 39.52], [0.16, 0.87, 39.27], [-3.36, 6.15, 38.35], [0.16, 3.22, 37.31], [-3.36, 8.49, 36.76], [0.16, 12.71, 36.31], [1.92, 10.78, 34.38], [-3.36, 7.63, 34.06], [0.16, 12.9, 33.42], [-3.36, 9.91, 32.25], [0.16, 0.37, 31.6], [1.92, 12.04, 31.29], [1.93, 2.74, 29.33], [0.19, 14.31, 28.92], [-3.35, 4.82, 28.3], [0.2, 1.82, 27.26], [-3.37, 7.21, 26.31], [0.25, 11.23, 26.12], [-1.6, 4.17, 39.52], [-1.6, 8.28, 39.27], [0.16, 6.15, 38.35], [-1.6, 10.62, 37.31], [0.16, 8.49, 36.76], [-1.6, 5.3, 36.31], [0.16, 3.38, 34.38], [0.16, 7.63, 34.06], [-1.6, 5.5, 33.42], [0.16, 9.91, 32.25], [-1.6, 7.77, 31.6], [0.16, 4.63, 31.29], [0.16, 10.16, 29.32], [-1.59, 6.92, 28.91], [0.16, 4.79, 28.31], [-1.59, 9.27, 27.29], [0.15, 7.21, 26.37], [-1.6, 3.74, 26.34]], "largest_force_eV_per_A": 0.015}, "notes_on_the_results": {"warnings": ["TaSb₂ has few states at its Fermi level, which its faces, strain or doping can therefore move, and it's calculated without spin–orbit coupling."]}, "run_times": ["structure search with the learned potential PET-MAD and D3 (194 atoms): 512 s on 16 vCPUs (AMD EPYC).", "r²SCAN+rVV10 potentials and edges of a bulk crystal in our DFT code (20 atoms): 5 s on 16 vCPUs (AMD EPYC).", "HSE06 band edges of a bulk crystal in our DFT code (20 atoms): 28 s on 16 vCPUs (AMD EPYC).", "r²SCAN+rVV10 relaxation of a slab in our DFT code, 6 runs (140 to 194 atoms): 1,404 to 4,766 s each on 16 vCPUs (Intel Xeon).", "r²SCAN+rVV10 single point of a slab in our DFT code, 2 runs (194 atoms): 1,311 to 1,587 s each on 60 vCPUs (AMD EPYC).", "r²SCAN+rVV10 single point of a slab in our DFT code, 2 runs (140 atoms): 1,435 to 1,716 s each on 16 vCPUs (Intel Xeon).", "r²SCAN+rVV10 relaxation of a slab in our DFT code (54 atoms): 85 s on 16 vCPUs (Intel Xeon).", "r²SCAN+rVV10 single point of a slab in our DFT code (54 atoms): 88 s on 16 vCPUs (AMD EPYC)."]}